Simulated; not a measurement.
{"series": "Interstitial C at the dislocations of Nb", "what_changes": "the dislocation", "about": "These values are gathered from the members' own records, and the series may have further members that aren't given here. A pair of members is compared in the methods that have both. The methods disagree on it if two put it in opposite orders, each by more than any stated margin, and it's otherwise too close to tell if one is within that margin. Signs are counted likewise. A percentage is null where the mean size is within the margin. Agreement between methods doesn't show that they're right.", "quantities": [{"quantity": "the binding energy at the best place found, in eV (positive for attraction)", "methods_and_checks": ["Plane-wave PAW DFT, on periodic arrays of dislocations 1 to 4 nm apart. PBEsol relaxed the structures, or RPBE those of Fe, Co and Ni, and the other methods are single points. This kind of calculation narrowly missed its check against measurements. r²SCAN gave 9 of 13 bindings within a factor of 1.5 (median error 18%), while H in Al, N in Fe, O in Ta and Ag in Al were 36 to 70% too weak. Differences between like cases had 13 of 16 signs right, but a median error of 53%, where 50% was allowed. That covers only the hosts Al, Fe, Ni, Cu, Ag, Ta and W."], "members": [{"member": "1/2⟨111⟩ edge dislocation", "PBEsol": 0.41, "r²SCAN": 0.34, "RPBE": 0.37}, {"member": "1/2⟨111⟩ screw dislocation", "PBEsol": 0.2, "r²SCAN": 0.17, "RPBE": 0.22}, {"member": "1/2⟨111⟩ 71° mixed dislocation", "PBEsol": 0.4, "r²SCAN": 0.35, "RPBE": 0.38}], "agreement": {"margin": 0.03, "all methods": {"on_each_member's_sign": {"agree": 3, "disagree": 0}, "on_each_pair's_order": {"agree": 2, "disagree": 0, "too_close_to_tell": 1}}, "r²SCAN against PBEsol": {"on_each_member's_sign": {"agree": 3, "disagree": 0}, "on_each_pair's_order": {"agree": 2, "disagree": 0, "too_close_to_tell": 1}, "mean_difference": -0.05, "mean_absolute_difference_as_percent_of_the_mean_size": 14.9, "mean_absolute_difference_in_changes_between_members_as_percent_of_their_mean_size": 19.0}, "RPBE against PBEsol": {"on_each_member's_sign": {"agree": 3, "disagree": 0}, "on_each_pair's_order": {"agree": 2, "disagree": 0, "too_close_to_tell": 1}, "mean_difference": -0.0133, "mean_absolute_difference_as_percent_of_the_mean_size": 7.9, "mean_absolute_difference_in_changes_between_members_as_percent_of_their_mean_size": 28.6}}}]}